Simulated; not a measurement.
{"formula": "La5Ir2In", "space_group": "I4/mcm", "property": "Bader charges", "method": {"name": "r²SCAN, with Bader's analysis of the density", "program": "our DFT code", "known_error": "In our tests on over 100 crystals, our DFT code's and VASP's mean charges of an element differed by 0.01 e in the median, and by about 0.3 e at most, in perchlorates, where our DFT code's match a calculation with all the electrons."}, "notes": ["A Bader charge is not an oxidation state: in a salt it's usually smaller, and in an alloy it also counts how the atoms share the space.", "Our own script averages the atoms' charges, and gives any maximum of the density on a bond between two like atoms of a non-metal or metalloid to those atoms.", "Electrons between the atoms, as in an electride, count as an atom's unless the density has a maximum there.", "The values leave out spin–orbit coupling."], "caution": "The crystal's structure or ground state is in some doubt; see the notes after the results.", "structure": {"cell": {"a": 8.115, "c": 14.409}, "sites": [["La", "4c", 0, 0, 0], ["La", "16l", 0.1615, 0.6615, 0.1303], ["Ir", "8h", 0.3604, 0.8604, 0], ["In", "4a", 0, 0, 0.25]], "relaxed_in": "r²SCAN", "starting_structure": "a guess, made by putting other elements into another crystal's structure, and relaxing or resizing it with learned potentials"}, "values": {"mean_charges_e": {"La": 1.16, "Ir": -1.99, "In": -1.82}, "mean_basin_volumes_Å3": {"La": 26.4, "Ir": 30.9, "In": 43.7}}, "ground_state": {"method": "r²SCAN", "program": "our DFT code", "energy_above_hull_meV_per_atom": 0, "magnetic_order": "ferromagnetic"}, "notes_on_the_results": {"notes": ["The remaining notes are on the crystal's structure and ground state.", "DFT often gives a metal weak moments that the real one lacks, so this one's may not be real."]}, "run_times": {"this_property": ["Our DFT code, r²SCAN single point with Bader charges (16 atoms, 200 k-points, spin-polarised): 55 s on 16 vCPUs (AMD EPYC)."]}}